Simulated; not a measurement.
{"property": "segregation of a dopant, solute or vacancy to a planar fault", "host": "Cu", "host_structure": "fcc", "fault": "top of the slip by 1/2[1 -1 0] on (1 1 0)", "guest": "Li on a site of Cu", "series": ["Guests on sites of Cu at the top of the slip by 1/2[1 -1 0] on (1 1 0) in fcc Cu"], "definition": "A segregation energy is that of the cell with the guest at a site, less that with it at the reference, 10.8 Å from the fault's middle. A negative one means that the fault binds the guest. The crystal has slipped by 0.50 of the vector, where its energy is highest, so a negative one lowers the barrier to slip.", "method": "r²SCAN, with plane waves and PAW, in a fixed periodic cell of 136 sites, in which the faults lie 22 Å apart and the guest 8.8 Å from its images. The learned potential PET-MAD, which knows no charge, relaxed 15 starts, with the guest or its neighbours pushed off each site. r²SCAN relaxed every atom, from each ideal site, keeping each start's symmetry, with each atomic plane's centre held sideways. The plane waves faded out smoothly about a cutoff of 450 eV, with Gaussian smearing of 0.2 eV, and energies are taken to zero width. It was relaxed on 4×4×1 k-points, and its energy is on 7×7×2. The DFT code's search for lower electronic states ran on each final structure, on the coarser mesh, and included magnetic ones. PBEsol and RPBE repeated the main sites as single points on r²SCAN's structures, at 360 and 360 eV. The structures were scaled by 0.997 for PBEsol and 1.027 for RPBE, which brings the pure host to that functional's own volume. There is no spin–orbit coupling, and no vibration or temperature. Neighbours are listed out to 3.08 Å, or to 1.22 times the nearest one's distance if that is more.", "known_errors": "These segregation energies haven't been checked against measurements. Wider or longer cells, or denser k-meshes, moved the energies of ten substitutional solutes in nonmagnetic elemental metals by 0.005 eV (5%) on average, and at most by 0.02. Larger cells weren't tried in compounds. A search with three times the starts and no symmetry changed one of 13 cases drawn at random, none of them an interstitial, by over 0.01 eV. That was Ni in TiN, by 0.06, which can leave its site in several directions. A metal's expansion is an estimate, corrected by the finer mesh's stress and a guessed stiffness, and can differ by 0.05 Å from its relaxed structure's.", "segregation_energy_on_the_site_nearest_the_fault's_middle_eV": {"r2SCAN": -0.163, "PBEsol": -0.167, "RPBE": -0.134}, "agreement": "The methods agree on the sign. They span 0.033, or 21% of their mean size.", "sites": [{"height_ang": -0.75, "segregation_energy_eV": {"r2SCAN": -0.163, "PBEsol": -0.167, "RPBE": -0.134}, "r2SCAN": {"without_the_guest": {"neighbours_ang": "2 Cu at 2.328, 1 Cu at 2.465, 4 Cu at 2.476, 2 Cu at 2.528, 2 Cu at 2.932", "bader_charge_e": -0.02}, "neighbours_ang": "2 Cu at 2.300, 4 Cu at 2.494, 1 Cu at 2.504, 2 Cu at 2.577, 2 Cu at 2.913", "move_off_the_site_ang": 0.05, "bader_charge_e": 0.84, "segregation_on_the_coarser_mesh_eV": -0.165}}, {"height_ang": -1.9, "segregation_energy_eV": {"r2SCAN": -0.028, "PBEsol": -0.024, "RPBE": -0.022}, "r2SCAN": {"without_the_guest": {"neighbours_ang": "4 Cu at 2.476, 2 Cu at 2.528, 4 Cu at 2.551, 1 Cu at 2.557, 2 Cu at 2.932", "bader_charge_e": 0.01}, "neighbours_ang": "4 Cu at 2.483, 2 Cu at 2.538, 4 Cu at 2.569, 1 Cu at 2.590, 2 Cu at 2.919", "move_off_the_site_ang": 0.02, "bader_charge_e": 0.84, "segregation_on_the_coarser_mesh_eV": -0.033}}, {"height_ang": -3.21, "segregation_energy_eV": {"r2SCAN": -0.002}, "r2SCAN": {"without_the_guest": {"neighbours_ang": "1 Cu at 2.465, 1 Cu at 2.514, 4 Cu at 2.520, 2 Cu at 2.528, 4 Cu at 2.551", "bader_charge_e": 0.0}, "neighbours_ang": "1 Cu at 2.465, 1 Cu at 2.524, 4 Cu at 2.530, 2 Cu at 2.537, 4 Cu at 2.564", "move_off_the_site_ang": 0.0, "bader_charge_e": 0.84, "segregation_on_the_coarser_mesh_eV": -0.002}}, {"height_ang": -9.52, "segregation_energy_eV": {"r2SCAN": -0.008}, "r2SCAN": {"without_the_guest": {"neighbours_ang": "12 Cu at 2.529", "bader_charge_e": 0.0}, "neighbours_ang": "12 Cu at 2.539", "move_off_the_site_ang": 0.0, "bader_charge_e": 0.84, "segregation_on_the_coarser_mesh_eV": -0.01}}, {"height_ang": 10.78, "role": "the reference", "stands_at_eV": 0.0, "r2SCAN": {"without_the_guest": {"neighbours_ang": "12 Cu at 2.529", "bader_charge_e": 0.0}, "neighbours_ang": "10 Cu at 2.538, 2 Cu at 2.541", "move_off_the_site_ang": 0.0, "bader_charge_e": 0.84}}], "relaxation_volume_at_the_reference_from_the_cell's_pressure_r2SCAN_ang3": 0.4, "clean_fault_r2SCAN": {"energy_mJ_per_m2": 772, "expansion_along_the_normal_ang": 0.07, "volume_for_each_site_ang3": 11.47}, "perfect_crystal_r2SCAN": {"space_group": "Fm-3m (225)", "unstrained_cell_to_which_the_indices_refer": {"a_ang": 3.576, "b_ang": 3.576, "c_ang": 3.576, "alpha": 90.0, "beta": 90.0, "gamma": 90.0}, "bulk_modulus_at_fixed_shape_and_sites_GPa": 162}, "structures_r2SCAN": {"about": "The atoms are those nearest the guest, in Å from it, with z along the fault's normal.", "cell_ang": [[5.057, -7.151, 0.0], [5.057, 7.151, 0.0], [0.0, -1.788, 21.56]], "at_a_height_of_-0.75_ang": ["Li 0.000 0.000 0.000", "Cu 0.000 1.777 1.460", "Cu 0.000 -1.780 1.459", "Cu 1.271 1.777 -1.200", "Cu -1.271 1.777 -1.200", "Cu -1.271 -1.781 -1.201", "Cu 1.271 -1.781 -1.201", "Cu 0.000 -0.003 -2.504", "Cu 2.577 -0.002 -0.058", "Cu -2.577 -0.002 -0.058", "Cu 1.263 -0.002 2.625", "Cu -1.263 -0.002 2.625", "Cu 2.502 1.776 1.436", "Cu -2.502 1.776 1.436", "Cu -2.501 -1.779 1.436", "Cu 2.501 -1.779 1.436", "Cu 0.000 3.548 -0.044", "Cu 0.000 -3.552 -0.045", "Cu 2.523 -0.002 -2.507", "Cu -2.523 -0.002 -2.507", "Cu 0.000 1.791 3.916", "Cu 0.000 -1.794 3.915", "Cu 1.263 1.781 -3.757", "Cu -1.263 1.781 -3.757", "Cu -1.263 -1.785 -3.758", "Cu 1.263 -1.785 -3.758", "Cu 0.000 3.563 -2.511", "Cu 0.000 -3.566 -2.511", "Cu 3.799 1.799 -1.207", "Cu -3.799 1.799 -1.207"], "at_the_reference": ["Li 0.000 0.000 0.000", "Cu 2.536 0.000 0.000", "Cu -2.536 0.000 0.000", "Cu 1.269 -1.795 1.269", "Cu 1.269 1.795 -1.269", "Cu -1.269 -1.795 1.269", "Cu -1.269 1.795 -1.269", "Cu 1.269 -1.795 -1.271", "Cu 1.269 1.795 1.271", "Cu -1.269 -1.795 -1.271", "Cu -1.269 1.795 1.271", "Cu 0.000 0.000 -2.541", "Cu 0.000 0.000 2.541", "Cu 0.000 3.561 0.001", "Cu 0.000 -3.561 -0.001", "Cu 2.518 0.000 -2.520", "Cu 2.518 0.000 2.520", "Cu -2.518 0.000 -2.520", "Cu -2.518 0.000 2.520", "Cu -2.528 -3.576 0.000", "Cu -2.528 3.576 0.000", "Cu 0.000 -3.576 2.530", "Cu 0.000 3.576 -2.530", "Cu 3.794 -1.790 1.263", "Cu 3.794 1.790 -1.263", "Cu -3.794 -1.790 1.263", "Cu 0.000 3.576 2.530", "Cu 0.000 -3.576 -2.530", "Cu -3.794 1.790 -1.263", "Cu 1.262 -1.786 3.797"]}, "run_times": ["r²SCAN relaxation of the perfect crystal, in the DFT code (1 atoms): 12 s on 8 vCPUs (AMD EPYC).", "r²SCAN single points of the perfect crystal, in the DFT code (17 atoms): 338 s on 8 vCPUs (AMD EPYC).", "r²SCAN relaxations and single points along a slip, in the DFT code (17 atoms): 1,095 s on 16 vCPUs (AMD EPYC).", "a search of a guest's sites and forms on the learned potential PET-MAD (136 atoms): 50 s on 16 vCPUs (AMD EPYC).", "r²SCAN runs of the wide cell without a guest, in the DFT code, 2 runs (136 atoms): 247 to 1,100 s each on 16 vCPUs (Intel Xeon, Intel Xeon Platinum 8488C).", "r²SCAN relaxation and single point of a guest at one site, in the DFT code, 5 runs (136 atoms): 1,612 to 3,225 s each on 16 vCPUs (AMD EPYC 9755, Intel Xeon, Intel Xeon 6975P-C).", "PBEsol search for the perfect crystal's volume, in the DFT code (1 atoms): 4 s on 8 vCPUs (AMD EPYC).", "PBEsol single points on r²SCAN's structures, in the DFT code, 3 runs (136 atoms): 605 to 1,333 s each on 16 vCPUs (AMD EPYC, AMD EPYC 9755, Intel Xeon 6975P-C).", "RPBE search for the perfect crystal's volume, in the DFT code (1 atoms): 6 s on 8 vCPUs (AMD EPYC).", "RPBE single points on r²SCAN's structures, in the DFT code, 3 runs (136 atoms): 568 to 867 s each on 16 vCPUs (AMD EPYC, Intel Xeon 6975P-C)."]}